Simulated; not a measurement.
{"formula": "Fr2PdTe2", "space_group": "Immm", "property": "relaxed structure and formation energy", "method": {"name": "r²SCAN+rVV10", "program": "dft", "known_error": "On compounds with a large volume per atom in our tests, it missed measured formation enthalpies by 0.06 eV per atom and volumes by 1.7% on average."}, "notes": ["A learned potential took the relaxation's first steps, and DFT finished it. No distortion of lower symmetry was looked for, except any that an order of spins or orbitals brings, so the crystal may be unstable against one.", "The values with spin–orbit coupling rest on a further run, with no atom moved. All the others leave it out.", "The hull is built from a list of measured and predicted phases of these elements, in the same method. Most of those were relaxed by a learned potential and then loosely by DFT, which in a few left the potential's cell as it was.", "Our list of phases has no other structure of this formula, so none was compared.", "Nearly all the compounds of Fr from which the hull is built are copies of like elements' compounds, so a missing competing phase is likelier than usual.", "Francium has no stable isotope, so this crystal is radioactive.", "Without spin–orbit coupling, a narrow gap in r²SCAN+rVV10 of a compound of Sb, Te, Hg or Tl can be too wide as well as too narrow."], "structure": {"cell": {"a": 4.092, "b": 8.4, "c": 11.405}, "sites": [["Fr", "4i", 0, 0, 0.3044], ["Pd", "2b", 0, 0.5, 0.5], ["Te", "4g", 0, 0.2044, 0]], "relaxed_in": "r²SCAN+rVV10", "before_relaxation": {"source": "a guess, made by putting other elements into another crystal's structure, with its cell estimated from like compounds, by learned potentials and a fit to DFT's volumes", "space_group": "Immm", "cell": {"a": 4.127, "b": 8.546, "c": 11.431}, "sites": [["Fr", "4i", 0, 0, 0.3027], ["Pd", "2b", 0, 0.5, 0.5], ["Te", "4g", 0, 0.2054, 0]]}}, "values": {"formation_energy_eV_per_atom": -0.923, "energy_above_hull_meV_per_atom": 0, "band_gap_eV": 0.92, "gap_is_direct": false, "least_direct_gap_eV": 1.5, "density_g_per_cm3": 6.84, "volume_Å3_per_atom": 39.2, "magnetic_order": "none", "formation_energy_with_spin_orbit_eV_per_atom": -0.922, "band_gap_with_spin_orbit_eV": 0.85, "least_direct_gap_with_spin_orbit_eV": 1.43, "dimensions_of_bonding": 3, "is_polar": false, "nearest_neighbours_Å": {"Pd–Te": 2.67, "Fr–Te": 3.87}, "neighbours": {"Fr": "6 Te (2 at 3.87 and 4 at 3.91 Å)", "Pd": "4 Te at 2.67 Å [PdTe₄ square, angles 80 to 100°]", "Te": "2 Pd at 2.67 Å (100° apart) and 6 Fr (2 at 3.87 and 4 at 3.91 Å)"}, "lowest_mixture_of_other_formulas": [{"formula": "Fr2Pd3Te4", "space_group": "Fmmm", "share_of_atoms": 0.6, "formation_energy_eV_per_atom": -0.729, "structure_is_by_analogy": true}, {"formula": "Fr2Te", "space_group": "Pnma", "share_of_atoms": 0.4, "formation_energy_eV_per_atom": -1.177, "structure_is_by_analogy": true}], "energy_above_that_mixture_meV_per_atom": -15}, "notes_on_the_results": {"notes": ["Through its 4 Te, Pd shares edges with 2 Pd. That count leaves out Fr.", "The formation energy is relative to bcc Fr (a calculated form, as the solid has never been made), fcc Pd (ferromagnetic in r²SCAN+rVV10, unlike the real metal; the moments lower that metal by about 10 meV per Pd atom) and trigonal Te.", "The relaxed crystal is itself among the listed phases, one built by analogy with a form of Rb₂PdTe₂.", "No moments survive from a start with parallel spins.", "The band gap is indirect, from a point near k = (0, 0, 0.11) to a point near k = (0.26, 0.51, 0). The least direct gap lies at a point near k = (0.22, 0.38, 0). Here k is in the reciprocal axes of the conventional cell."]}, "run_times": {"relaxation_and_ground_state": ["The learned potential PET-MAD, first guess at the structure, which DFT may not use (5 atoms): 10 s on 4 vCPUs (AMD EPYC).", "r²SCAN+rVV10 single point, 2 runs (5 atoms): 29 s (72 k-points) and 45 s (48 k-points, spin-polarised) on 4 vCPUs (Intel Xeon).", "r²SCAN+rVV10 relaxation (5 atoms, 48 k-points, 10 steps): 3.1 min on 4 vCPUs (Intel Xeon).", "r²SCAN+rVV10 relaxation (5 atoms, 288 k-points, 5 steps): 91 s on 16 vCPUs (Intel Xeon).", "r²SCAN+rVV10 single point with band energies, 3 runs (5 atoms, 135 k-points): from 43 s (bands at 35 k-points) to 74 s (bands at 34 k-points) on 4 vCPUs (Intel Xeon), summing to 3.1 min.", "r²SCAN+rVV10+SOC single point with band energies (5 atoms, 72 k-points, bands at 13 k-points): 35 s on 16 vCPUs (Intel Xeon).", "Together these used 64 vCPU-minutes."]}}